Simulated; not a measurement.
{"material": "Fd-3m LuIr₂(111) on Pnma GeSe(100)", "family": "metals on semiconductors and insulators", "design": {"substrate": "GeSe", "film": "LuIr2", "fit": 1}, "method": "One abrupt interface between two stoichiometric slabs in vacuum, at 0 K, with the film strained to the substrate. Each crystal was relaxed beforehand in r²SCAN+rVV10 in VASP. The learned potential PET-MAD ranked its faces and endings, and with D3 chose the arrangement, and but for a ferromagnet set the film's thinning and inner displacements and each slab's far face, which DFT holds as they are. r²SCAN+rVV10 in our DFT code (PAW, 480 eV, dipole correction) relaxed up to 6 Å on each side of the interface, and the same atoms of each slab alone, for up to three pairs of endings. The values are those of the pair with the highest work of separation less what its two cuts cost in the potential. Band edges are those of the unstrained bulk crystals in HSE06, plus any spin–orbit shift from r²SCAN in VASP, lined up by the atoms' potentials in each slab's middle, and followed to the interface along any field there.", "check_against_measurements": {"summary": "The barriers were compared with published measurements on 249 pairs, whatever face was measured and with a pair's two barriers related by its measured gap, and were 0.45 eV off for electrons and 0.53 for holes (root mean square), with the largest misses on wide gaps. Their differences between two substrates under one metal beat predicting none, though for electrons only narrowly without the gaps of over 5 eV, but those between two metals on one substrate didn't: they were 0.44 eV off against 0.38, though 70% of those measured at 0.2 eV or more had the right sign. The works were compared with those of 62 pairs, mostly from liquid drops on ceramics or glass and then raised by 28% (the median by which the solid metals' calculated surface energies exceed their liquids' measured surface tensions), and were 0.76 J/m² too high on average, most of all on nitrides, SiC and diamond, and their differences were worse than predicting none (1.04 against 0.54 J/m²). The dipole is unchecked. Where two metals' barriers were calculated to differ by 0.65 eV or more, the measured difference was typically a third of that, so a ranking of metals is the calculation's, and may not hold in real contacts. The 25 electron barriers that were calculated at 0.6 eV or less, with 1.5 eV or more for holes, were 0.5 eV too low on average. About a fifth of the library was added after this comparison: most of its magnets, ordered alloys and semimetals, every crystal of over 24 atoms, and those with Pr, Nd or a noble gas. Eleven electron barriers with those metals, seven of them Cr's, were then 0.77 eV off, or 0.43 without Cr on BN, which was 2.2 eV too low. Three more were stopped unfinished.", "properties": {"electron barrier": {"bar": "missed, with an error in a change of substrate of 0.63 eV, against a bar of 0.40 and 1.31 for predicting no change", "least_change_taken_as_resolved": "0.65 eV"}, "hole barrier": {"bar": "missed, with an error in a change of substrate of 0.80 eV, against a bar of 0.40 and 1.71 for predicting no change", "least_change_taken_as_resolved": "0.8 eV"}}, "failed": {"a barrier's change between two metals on one substrate": "an error of 0.44 eV, against a bar of 0.40 and 0.38 for predicting no change", "work of separation": "an error in a change of 1.04 J/m², against a bar of 0.45 and 0.54 for predicting no change"}}, "known_limit": "Against measurements of liquid metals on crystals with a gap, this method's works of separation did worse than predicting no change. They are those of ideal, clean faces, and can be many times the measured ones, above all on diamond, SiC and nitrides. Where our DFT code holds a lanthanide's 4f shell in the core, it uses pslibrary's PAW files with an added f projector. That projector was set by agreement with VASP, so a repeat in VASP isn't wholly independent. Where a line on other endings gives only their values, their warnings weren't printed. Such an ending may have a field, charge in its bands, next to no gap or rearranged atoms, as about half of those in a test of junctions did.", "warnings": ["The 4f electrons of Lu are held in the core, as for a trivalent atom.", "Nothing tests whether the two crystals would react, or whether this interface could be grown. Other faces, endings or oxygen contents can give very different values."], "caution": "Some of these results are doubtful; see the notes after them.", "substrate": {"formula": "GeSe", "space_group": "Pnma", "lattice_lengths_A": [10.904, 3.785, 4.571], "face": "(100)", "cells_in_the_ending": 1, "outer_planes_before_relaxing": "GeSe, GeSe at 2.6 Å", "hse06_gap_eV": 1.33, "spin_orbit_coupling_included": true, "bare_ionisation_energy_eV": 4.97, "bare_electron_affinity_eV": 3.63}, "film": {"formula": "LuIr2", "space_group": "Fd-3m", "lattice_lengths_A": [7.431, 7.431, 7.431], "face": "(111)", "cells_in_the_ending": 1, "outer_planes_before_relaxing": "Lu, Ir at 0.5 Å, Lu at 1.1 Å, Ir₃ at 2.7 Å", "bare_work_function_eV": 4.01}, "fit": "3 cells of LuIr₂(111) on 4 of GeSe(100), with [2-1-1] along [021], in 69.2 Å² and 134 atoms; the film is strained by +0.5% and −3.9% in the plane and +1.7% along its normal", "values": {"electron_barrier_eV": 0.19, "hole_barrier_eV": 1.14, "work_of_separation_J_per_m2": 2.21, "shortest_distance_across_A": 2.34, "interface_dipole_eV": 0.19}, "standard_errors": {"electron_barrier_eV": 0.2, "hole_barrier_eV": 0.2}, "definitions": {"electron_barrier_eV": "The substrate's conduction edge less the Fermi level.", "hole_barrier_eV": "The Fermi level less the substrate's valence edge.", "work_of_separation_J_per_m2": "The energy to part the interface into two relaxed slabs, with the film still strained.", "shortest_distance_across_A": "The shortest distance between an atom of the substrate and one of the film.", "interface_dipole_eV": "How far joining raises the film's levels against the substrate's, from where a common vacuum level puts them.", "standard_errors": "Rough allowances for tied endings, a field in a slab or charge in r²SCAN's bands. They aren't statistical, and leave out the method's own error."}, "search": ["the learned potential PET-MAD, with D3's dispersion, relaxed 48 placings of 3 pairs of endings, and has a work of separation of 2.16 J/m² for this one", "GeSe ends, before relaxing and in one cell of its face, in GeSe, GeSe at 2.6 Å", "LuIr₂ ends, before relaxing and in one cell of its face, in Lu, Ir at 0.5 Å, Lu at 1.1 Å, Ir₃ at 2.7 Å"], "other_endings": ["in the same DFT with LuIr₂ ending in Lu, Ir₃ at 1.6 Å, which ranks 0.30 J/m² behind: electron barrier 0.86 eV, hole barrier 0.47 eV, dipole −2.08 eV and work of separation 1.95 J/m²", "in the same DFT with LuIr₂ ending in Ir₃, Lu at 1.6 Å, Ir at 2.1 Å, Lu at 2.7 Å, which ranks 0.67 J/m² behind: electron barrier 0.63 eV, hole barrier 0.71 eV, dipole +1.21 eV and work of separation 1.55 J/m²"], "bonding": "shortest distance across 2.34 Å (Ir–Ge, the film's atom first); contacts within 1.17 times their covalent radii and 0.7 Å of both atoms' shortest: Ir–Ge 5.8 per nm² at 2.34–2.61 Å, Ir–Se 1.4 per nm² at 2.67 Å, Lu–Se 10.1 per nm² at 2.76–3.46 Å, Lu–Ge 5.8 per nm² at 2.80–3.12 Å", "structure": {"cell_A": [[7.571, 4.571, 0.0], [-7.571, 4.571, 0.0], [0.0, 0.0, 51.2]], "symbols": "Ge Se Se Ge Ge Se Se Ge Ge Se Se Ge Ge Se Se Ge Ge Se Se Ge Ge Se Se Ge Ge Se Se Ge Ge Se Se Ge Ge Se Se Ge Ge Se Se Ge Ge Se Se Ge Ge Se Se Ge Ge Se Se Ge Ge Se Se Ge Ge Se Se Ge Ge Se Se Ge Ge Se Se Ge Ge Se Se Ge Ge Se Se Ge Ge Se Se Ge Ir Ir Ir Lu Ir Lu Ir Ir Ir Lu Ir Lu Ir Ir Ir Lu Ir Lu Ir Ir Ir Lu Ir Lu Ir Ir Ir Lu Ir Lu Ir Ir Ir Lu Ir Lu Ir Ir Ir Lu Ir Lu Ir Ir Ir Lu Ir Lu Ir Ir Ir Lu Ir Lu", "substrate_atoms": 80, "positions_from_the_learned_potential_A": [[-0.95, 7.39, 6.69], [4.73, 4.54, 6.9], [-0.95, 6.83, 9.16], [-2.84, 5.12, 9.38], [6.62, 4.04, 12.21], [-2.84, 6.91, 12.48], [-0.95, 4.62, 14.7], [-2.84, 6.33, 14.97], [-0.95, 7.39, 17.66], [4.73, 4.52, 17.93], [-0.95, 6.81, 20.16], [-2.84, 5.1, 20.42], [6.62, 4.04, 23.11], [-2.84, 6.91, 23.38], [-0.95, 4.62, 25.61], [-2.84, 6.33, 25.88], [-0.82, 7.56, 28.26], [4.81, 4.56, 28.91], [-1.06, 6.62, 30.59], [-3.64, 5.08, 31.95], [2.83, 2.82, 6.69], [0.94, 4.54, 6.9], [2.84, 2.26, 9.16], [-6.63, 5.12, 9.38], [2.84, 4.04, 12.21], [0.95, 2.34, 12.48], [-4.73, 4.62, 14.7], [0.95, 1.75, 14.97], [2.84, 2.82, 17.66], [0.95, 4.52, 17.93], [2.84, 2.23, 20.16], [-6.62, 5.1, 20.42], [2.84, 4.04, 23.11], [0.95, 2.34, 23.38], [-4.73, 4.62, 25.61], [0.95, 1.75, 25.88], [2.83, 3.0, 28.12], [0.79, 4.36, 28.88], [2.77, 2.25, 30.64], [-6.91, 4.42, 31.59], [2.83, 7.39, 6.69], [-6.63, 4.54, 6.9], [2.84, 6.83, 9.16], [0.94, 5.12, 9.38], [-4.73, 4.04, 12.21], [0.95, 6.91, 12.48], [2.84, 4.62, 14.7], [0.95, 6.33, 14.97], [2.84, 7.39, 17.66], [-6.62, 4.52, 17.93], [2.84, 6.81, 20.16], [0.95, 5.1, 20.42], [-4.73, 4.04, 23.11], [0.95, 6.91, 23.38], [2.84, 4.62, 25.61], [0.95, 6.33, 25.88], [2.84, 7.22, 28.63], [-6.5, 4.51, 29.04], [2.71, 6.21, 31.13], [0.55, 4.94, 31.36], [-0.95, 2.82, 6.69], [-2.84, 4.54, 6.9], [-0.95, 2.26, 9.16], [4.73, 5.12, 9.38], [-0.95, 4.04, 12.21], [-2.84, 2.34, 12.48], [6.62, 4.62, 14.7], [-2.84, 1.75, 14.97], [-0.95, 2.82, 17.66], [-2.84, 4.52, 17.93], [-0.95, 2.23, 20.16], [4.73, 5.1, 20.42], [-0.95, 4.04, 23.11], [-2.84, 2.34, 23.38], [6.62, 4.62, 25.61], [-2.84, 1.75, 25.88], [-1.04, 2.56, 28.93], [-2.9, 4.15, 29.27], [-0.77, 2.14, 31.7], [4.25, 4.14, 31.38], [5.81, 4.69, 44.51], [-6.79, 4.68, 44.5], [-0.49, 2.44, 44.47], [2.03, 2.4, 43.16], [-0.49, 0.89, 42.37], [-5.54, 3.94, 41.86], [0.79, 1.68, 40.25], [-4.27, 6.25, 40.23], [-0.49, 8.53, 40.22], [-5.54, 3.99, 38.62], [2.0, 2.46, 38.06], [-0.52, 0.95, 37.58], [3.22, 3.25, 35.88], [0.69, 3.23, 35.93], [-5.62, 5.49, 35.96], [-0.57, 0.91, 34.39], [-5.54, 4.2, 33.5], [2.03, 2.51, 33.31], [0.77, 4.69, 44.51], [3.31, 4.68, 44.5], [2.03, 7.01, 44.47], [-3.01, 2.4, 43.16], [2.03, 5.46, 42.37], [4.56, 3.94, 41.86], [3.31, 6.25, 40.25], [-1.75, 1.68, 40.23], [2.04, 3.96, 40.22], [4.56, 3.99, 38.62], [-2.99, 2.53, 38.01], [2.02, 5.53, 37.57], [-1.8, 3.2, 35.64], [-4.36, 3.23, 35.89], [4.5, 5.51, 35.93], [1.93, 5.55, 34.39], [4.48, 4.04, 33.7], [-3.09, 2.47, 33.19], [-4.28, 4.69, 44.51], [-1.74, 4.68, 44.5], [-3.01, 7.01, 44.47], [-0.49, 6.97, 43.16], [-3.01, 5.46, 42.37], [-0.49, 3.94, 41.86], [-1.74, 6.25, 40.25], [0.78, 6.25, 40.23], [-3.01, 3.96, 40.22], [-0.49, 3.99, 38.62], [-0.45, 7.01, 38.02], [-3.02, 5.53, 37.66], [0.7, 7.79, 35.68], [-1.83, 7.82, 35.99], [-0.52, 5.49, 35.85], [-3.1, 5.48, 34.63], [-0.34, 4.07, 33.43], [-0.82, 7.03, 33.27]], "relaxed_positions_A": [[-0.95, 7.39, 6.69], [4.73, 4.54, 6.9], [-0.95, 6.83, 9.16], [-2.84, 5.12, 9.38], [6.62, 4.04, 12.21], [-2.84, 6.91, 12.48], [-0.95, 4.62, 14.7], [-2.84, 6.33, 14.97], [-0.95, 7.39, 17.66], [4.73, 4.52, 17.93], [-0.95, 6.81, 20.16], [-2.84, 5.1, 20.42], [6.62, 4.04, 23.11], [-2.84, 6.91, 23.38], [-0.95, 4.62, 25.61], [-2.84, 6.33, 25.88], [-0.88, 7.7, 28.37], [4.8, 4.78, 28.8], [-1.27, 6.71, 30.66], [-3.74, 5.22, 32.02], [2.83, 2.82, 6.69], [0.94, 4.54, 6.9], [2.84, 2.26, 9.16], [-6.63, 5.12, 9.38], [2.84, 4.04, 12.21], [0.95, 2.34, 12.48], [-4.73, 4.62, 14.7], [0.95, 1.75, 14.97], [2.84, 2.82, 17.66], [0.95, 4.52, 17.93], [2.84, 2.23, 20.16], [-6.62, 5.1, 20.42], [2.84, 4.04, 23.11], [0.95, 2.34, 23.38], [-4.73, 4.62, 25.61], [0.95, 1.75, 25.88], [2.86, 3.15, 28.18], [0.74, 4.43, 28.89], [2.74, 2.42, 30.71], [-6.95, 4.58, 31.72], [2.83, 7.39, 6.69], [-6.63, 4.54, 6.9], [2.84, 6.83, 9.16], [0.94, 5.12, 9.38], [-4.73, 4.04, 12.21], [0.95, 6.91, 12.48], [2.84, 4.62, 14.7], [0.95, 6.33, 14.97], [2.84, 7.39, 17.66], [-6.62, 4.52, 17.93], [2.84, 6.81, 20.16], [0.95, 5.1, 20.42], [-4.73, 4.04, 23.11], [0.95, 6.91, 23.38], [2.84, 4.62, 25.61], [0.95, 6.33, 25.88], [2.71, 7.31, 28.65], [-6.57, 4.63, 29.16], [2.64, 6.35, 31.15], [0.41, 5.11, 31.4], [-0.95, 2.82, 6.69], [-2.84, 4.54, 6.9], [-0.95, 2.26, 9.16], [4.73, 5.12, 9.38], [-0.95, 4.04, 12.21], [-2.84, 2.34, 12.48], [6.62, 4.62, 14.7], [-2.84, 1.75, 14.97], [-0.95, 2.82, 17.66], [-2.84, 4.52, 17.93], [-0.95, 2.23, 20.16], [4.73, 5.1, 20.42], [-0.95, 4.04, 23.11], [-2.84, 2.34, 23.38], [6.62, 4.62, 25.61], [-2.84, 1.75, 25.88], [-1.2, 2.9, 28.01], [-2.94, 4.24, 28.96], [-0.76, 2.27, 31.92], [4.22, 4.27, 31.49], [5.73, 4.95, 44.63], [-6.87, 4.95, 44.62], [-0.57, 2.7, 44.59], [1.95, 2.67, 43.29], [-0.57, 1.15, 42.49], [-5.62, 4.21, 41.99], [0.71, 1.95, 40.37], [-4.35, 6.52, 40.35], [-0.57, 8.8, 40.34], [-5.62, 4.25, 38.74], [1.92, 2.71, 38.16], [-0.61, 1.21, 37.71], [3.08, 3.5, 35.95], [0.54, 3.48, 36.09], [-5.75, 5.73, 36.05], [-0.68, 1.16, 34.52], [-5.6, 4.4, 33.66], [1.92, 2.72, 33.37], [0.68, 4.95, 44.63], [3.22, 4.95, 44.62], [1.95, 7.27, 44.59], [-3.1, 2.67, 43.29], [1.95, 5.72, 42.49], [4.48, 4.21, 41.99], [3.23, 6.52, 40.37], [-1.83, 1.94, 40.35], [1.95, 4.23, 40.34], [4.47, 4.25, 38.74], [-3.07, 2.77, 38.11], [1.92, 5.79, 37.69], [-1.94, 3.43, 35.62], [-4.46, 3.51, 36.06], [4.38, 5.75, 36.04], [1.85, 5.76, 34.47], [4.39, 4.27, 33.82], [-3.17, 2.7, 33.21], [-4.36, 4.95, 44.63], [-1.82, 4.95, 44.62], [-3.1, 7.27, 44.59], [-0.57, 7.24, 43.29], [-3.1, 5.72, 42.49], [-0.57, 4.21, 41.99], [-1.82, 6.52, 40.37], [0.69, 6.52, 40.35], [-3.09, 4.23, 40.34], [-0.57, 4.25, 38.74], [-0.54, 7.29, 38.13], [-3.11, 5.79, 37.78], [0.61, 7.96, 35.74], [-1.94, 8.07, 36.1], [-0.66, 5.73, 35.98], [-3.21, 5.76, 34.72], [-0.42, 4.36, 33.55], [-0.87, 7.27, 33.35]], "largest_force_eV_per_A": 0.057}, "notes_on_the_results": {"warnings": ["The Fermi level has reached r²SCAN's own conduction band, whose carriers hold it back, so the barriers are less sure. The edges are read just behind the relaxed atoms."]}, "run_times": ["structure search with the learned potential PET-MAD and D3 (134 atoms): 196 s on 16 vCPUs (Intel Xeon).", "r²SCAN+rVV10 potentials and edges of a bulk crystal in our DFT code (8 atoms): 7 s on 16 vCPUs (AMD EPYC).", "HSE06 band edges of a bulk crystal in our DFT code (8 atoms): 10 s on 16 vCPUs (AMD EPYC).", "r²SCAN+rVV10 relaxation of a slab in our DFT code, 6 runs (54 to 134 atoms): 256 to 4,080 s each on 16 vCPUs (AMD EPYC, Intel Xeon).", "r²SCAN+rVV10 single point of a slab in our DFT code, 3 runs (134 atoms): 628 to 1,388 s each on 60 vCPUs (AMD EPYC).", "r²SCAN+rVV10 relaxation of a slab in our DFT code (80 atoms): 70 s on 16 vCPUs (AMD EPYC).", "r²SCAN+rVV10 single point of a slab in our DFT code (80 atoms): 138 s on 16 vCPUs (AMD EPYC).", "r²SCAN+rVV10 single point of a slab in our DFT code, 3 runs (54 atoms): 107 to 213 s each on 16 vCPUs (AMD EPYC)."]}